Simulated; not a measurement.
{"material": "P-3m1 Sc₂C(0001) on Fddd RuGa₂(111)", "family": "metals on semiconductors and insulators", "design": {"substrate": "RuGa2", "film": "Sc2C", "fit": 1}, "method": "One abrupt interface between two stoichiometric slabs in vacuum, at 0 K, with the film strained to the substrate. Indices are on the axes of each space group's standard setting. Each crystal was relaxed beforehand in r²SCAN+rVV10 in VASP. The learned potential PET-MAD ranked its faces and endings, and with D3 chose the arrangement, and but for magnetic metals and some other magnets set the film's thinning and inner displacements and each slab's far face, which DFT holds as they are. r²SCAN+rVV10 in our DFT code (PAW, 480 eV, dipole correction) relaxed up to 6 Å on each side of the interface, and the same atoms of each slab alone, for up to three pairs of endings. The values are those of the pair with the highest work of separation less the cost of its two cuts, which is the potential's less what the bare slabs gain in DFT. Band edges are those of the unstrained bulk crystals in HSE06, plus any spin–orbit shift from r²SCAN in VASP, lined up by the atoms' potentials in each slab's middle, and followed to the interface along any field there.", "check_against_measurements": {"summary": "The barriers were compared with published measurements on 249 pairs, whatever face was measured and with a pair's two barriers related by its measured gap, and were 0.45 eV off for electrons and 0.53 for holes (root mean square), with the largest misses on wide gaps. Their differences between two substrates under one metal beat predicting none, though for electrons only narrowly without the gaps of over 5 eV, but those between two metals on one substrate didn't: they were 0.44 eV off against 0.38, though 70% of those measured at 0.2 eV or more had the right sign. The works were compared with those of 62 pairs, mostly from liquid drops on ceramics or glass and then raised by 28% (the median by which the solid metals' calculated surface energies exceed their liquids' measured surface tensions), and were 0.76 J/m² too high on average, most of all on nitrides, SiC and diamond, and their differences were worse than predicting none (1.04 against 0.54 J/m²). The dipole is unchecked. Where two metals' barriers were calculated to differ by 0.65 eV or more, the measured difference was typically a third of that, so a ranking of metals is the calculation's, and may not hold in real contacts. The 25 electron barriers that were calculated at 0.6 eV or less, with 1.5 eV or more for holes, were 0.5 eV too low on average. About a fifth of the library was added after this comparison: most of its magnets, ordered alloys and semimetals, every crystal of over 24 atoms, and those with Pr, Nd or a noble gas. Eleven electron barriers with those metals, seven of them Cr's, were then 0.77 eV off, or 0.43 without Cr on BN, which was 2.2 eV too low. Three more were stopped unfinished.", "properties": {"electron barrier": {"bar": "missed, with an error in a change of substrate of 0.63 eV, against a bar of 0.40 and 1.31 for predicting no change", "least_change_taken_as_resolved": "0.65 eV"}, "hole barrier": {"bar": "missed, with an error in a change of substrate of 0.80 eV, against a bar of 0.40 and 1.71 for predicting no change", "least_change_taken_as_resolved": "0.8 eV"}}, "failed": {"a barrier's change between two metals on one substrate": "an error of 0.44 eV, against a bar of 0.40 and 0.38 for predicting no change", "work of separation": "an error in a change of 1.04 J/m², against a bar of 0.45 and 0.54 for predicting no change"}}, "known_limit": "Against measurements of liquid metals on crystals with a gap, this method's works of separation did worse than predicting no change. They are those of ideal, clean faces, and can be many times the measured ones, above all on diamond, SiC and nitrides.", "warnings": ["Nothing tests how far the two crystals would react in time, or whether this interface could be grown. Other faces, endings or oxygen contents can give very different values."], "caution": "Some of these results are doubtful; see the notes after them.", "substrate": {"formula": "RuGa2", "space_group": "Fddd", "lattice_lengths_A": [4.714, 8.158, 8.668], "face": "(111)", "cells_in_the_ending": 1, "outer_planes_before_relaxing": "Ga, RuGa at 1.1 Å, RuGa at 2.3 Å", "on_the_relaxed_bare_face": "each element's outermost atom lies at a depth of 0.0 Å for Ga and 1.0 Å for Ru", "hse06_gap_eV": 0.59, "r2scan_rvv10_gap_without_spin_orbit_coupling_eV": 0.28, "spin_orbit_coupling_included": true, "bare_ionisation_energy_eV": 4.32, "bare_electron_affinity_eV": 3.73}, "film": {"formula": "Sc2C", "space_group": "P-3m1", "lattice_lengths_A": [3.322, 3.322, 5.645], "face": "(0001)", "cells_in_the_ending": 1, "outer_planes_before_relaxing": "Sc, C at 1.2 Å, Sc at 2.5 Å", "on_the_relaxed_bare_face": "each element's outermost atom lies at a depth of 0.0 Å for Sc and 1.1 Å for C", "note": "The lattice lengths are the unstrained crystal's, and the bare levels the strained film's.", "bare_work_function_eV": 4.2}, "fit": "7 cells of Sc₂C(0001) on 3 of RuGa₂(111), with [1-100] along [01-1], in 67.7 Å² and 171 atoms; the film is strained by +4.3% and −3.0% in the plane and +0.4% along its normal", "values": {"electron_barrier_eV": 0.83, "hole_barrier_eV": -0.24, "work_of_separation_J_per_m2": 2.88, "shortest_distance_across_A": 2.66, "interface_dipole_eV": -0.36}, "standard_errors": {"electron_barrier_eV": 0.24, "hole_barrier_eV": 0.24, "interface_dipole_eV": 0.24}, "definitions": {"electron_barrier_eV": "The substrate's conduction edge less the Fermi level.", "hole_barrier_eV": "The Fermi level less the substrate's valence edge.", "work_of_separation_J_per_m2": "The energy to part the interface into two relaxed slabs, with the film still strained.", "shortest_distance_across_A": "The shortest distance between an atom of the substrate and one of the film.", "interface_dipole_eV": "How far joining raises the film's levels against the substrate's, from where a common vacuum level puts them.", "standard_errors": "Rough allowances for tied endings, a field in a slab, charge in r²SCAN's bands or a semimetal's gap on the k-mesh. They aren't statistical, and leave out the method's own error."}, "search": ["the learned potential PET-MAD, with D3's dispersion, relaxed 32 placings, and has a work of separation of 3.01 J/m² for this one", "RuGa₂ ends, before relaxing and in one cell of its face, in Ga, RuGa at 1.1 Å, RuGa at 2.3 Å", "Sc₂C ends, before relaxing and in one cell of its face, in Sc, C at 1.2 Å, Sc at 2.5 Å"], "other_endings": [], "bonding": "shortest distance across 2.66 Å (Sc–Ga, the film's atom first); contacts within 1.17 times their covalent radii and 0.7 Å of both atoms' shortest: Sc–Ga 25.1 per nm² at 2.66–3.40 Å, Sc–Ru 4.4 per nm² at 3.00–3.33 Å", "structure": {"cell_A": [[-3.532, 4.791, 0.0], [-10.601, -4.791, 0.0], [0.0, 0.0, 50.4]], "symbols": "Ga Ga Ru Ru Ga Ga Ga Ga Ru Ru Ga Ga Ga Ga Ru Ru Ga Ga Ga Ga Ru Ru Ga Ga Ga Ga Ru Ru Ga Ga Ga Ga Ru Ru Ga Ga Ga Ga Ru Ru Ga Ga Ga Ga Ru Ru Ga Ga Ga Ga Ru Ru Ga Ga Ga Ga Ru Ru Ga Ga Ga Ga Ru Ru Ga Ga Ga Ga Ru Ru Ga Ga Ga Ga Ru Ru Ga Ga Ga Ga Ru Ru Ga Ga Ga Ga Ru Ru Ga Ga Ga Ga Ru Ru Ga Ga Ga Ga Ru Ru Ga Ga Ga Ga Ru Ru Ga Ga Sc C Sc Sc C Sc Sc C Sc Sc C Sc Sc C Sc Sc C Sc Sc C Sc Sc C Sc Sc C Sc Sc C Sc Sc C Sc Sc C Sc Sc C Sc Sc C Sc Sc C Sc Sc C Sc Sc C Sc Sc C Sc Sc C Sc Sc C Sc Sc C Sc", "substrate_atoms": 108, "positions_from_the_learned_potential_A": [[-7.04, 3.11, 6.92], [-5.57, 0.53, 7.51], [-4.69, 2.87, 7.95], [-3.51, -0.05, 8.99], [-7.03, 2.15, 9.23], [-4.7, 4.22, 10.07], [-4.66, 1.66, 10.42], [-3.5, -1.17, 11.34], [-7.04, 1.07, 11.68], [-4.7, 3.03, 12.57], [-4.72, 0.5, 12.87], [-7.07, 2.46, 13.79], [-2.33, -0.09, 14.12], [-4.68, 1.87, 15.04], [-4.7, -0.67, 15.34], [-7.06, 1.3, 16.26], [-5.9, 3.55, 16.56], [-4.72, 0.72, 17.48], [-4.69, -1.83, 17.81], [-7.04, 0.13, 18.73], [-5.88, 2.39, 19.03], [-4.7, -0.44, 19.96], [-8.25, 1.81, 20.25], [-2.37, -1.02, 21.18], [-5.87, 1.22, 21.5], [-4.69, -1.61, 22.43], [-8.24, 0.65, 22.72], [-5.9, 2.6, 23.62], [-5.91, 0.06, 23.95], [-8.31, 2.02, 24.87], [-3.53, -0.56, 25.23], [-5.95, 1.52, 26.01], [-4.7, 3.68, 26.29], [-8.28, 0.84, 27.33], [-3.77, -1.67, 27.82], [-5.82, 0.65, 28.28], [-2.33, 3.11, 6.92], [-0.86, 0.53, 7.51], [-10.58, -1.92, 7.95], [-12.93, -0.05, 8.99], [-2.32, 2.15, 9.23], [-10.59, -0.57, 10.07], [-10.55, -3.13, 10.42], [-12.92, -1.17, 11.34], [-2.33, 1.07, 11.68], [-10.59, -1.76, 12.57], [-10.61, -4.29, 12.87], [-2.36, 2.46, 13.79], [-11.75, -0.09, 14.12], [-10.57, -2.92, 15.04], [-3.52, 4.13, 15.34], [-2.35, 1.3, 16.26], [-11.79, -1.24, 16.56], [-10.61, -4.07, 17.48], [-3.51, 2.96, 17.81], [-2.33, 0.13, 18.73], [-11.77, -2.4, 19.03], [-3.53, 4.35, 19.96], [-3.54, 1.81, 20.25], [-11.79, -1.02, 21.18], [-1.15, 1.22, 21.5], [-3.51, 3.18, 22.43], [-3.53, 0.65, 22.72], [-11.78, -2.18, 23.62], [-1.2, 0.08, 23.98], [-3.54, 1.98, 24.87], [-12.95, -0.58, 25.23], [-1.22, 1.57, 26.19], [-10.6, -1.04, 26.32], [-3.46, 0.81, 27.34], [-2.69, 3.19, 27.92], [-1.13, 0.23, 28.32], [-8.22, -1.68, 6.92], [-10.28, 0.53, 7.51], [-5.87, -1.92, 7.95], [-8.22, -0.05, 8.99], [-8.21, -2.64, 9.23], [-5.87, -0.57, 10.07], [-9.37, 1.66, 10.42], [-8.21, -1.17, 11.34], [-11.75, 1.07, 11.68], [-5.88, -1.76, 12.57], [-9.43, 0.5, 12.87], [-8.25, -2.33, 13.79], [-7.04, -0.09, 14.12], [-9.39, 1.87, 15.04], [-9.41, -0.67, 15.34], [-8.24, -3.5, 16.26], [-7.08, -1.24, 16.56], [-9.43, 0.72, 17.48], [-9.4, -1.83, 17.81], [-11.75, 0.13, 18.73], [-7.06, -2.4, 19.03], [-9.42, -0.44, 19.96], [-9.43, -2.98, 20.25], [-7.08, -1.02, 21.18], [-10.58, 1.22, 21.5], [-9.4, -1.61, 22.43], [-9.42, -4.14, 22.72], [-7.07, -2.17, 23.63], [-10.63, 0.08, 23.95], [-9.49, -2.79, 24.86], [-8.25, -0.55, 25.23], [-10.64, 1.56, 26.08], [-5.89, -1.04, 26.38], [-9.46, -3.91, 27.27], [-8.51, -1.6, 27.81], [-10.7, 0.47, 28.3], [-5.91, 2.86, 43.48], [-4.04, 3.09, 42.33], [-1.68, -0.1, 41.06], [-4.52, 3.07, 38.14], [-2.66, 3.3, 36.9], [-0.3, 0.11, 35.67], [-3.11, 3.28, 32.71], [-11.8, -1.31, 31.53], [-12.98, 0.31, 30.21], [-5.41, -0.56, 43.48], [-3.54, -0.33, 42.33], [-4.71, 1.27, 41.06], [-4.02, -0.35, 38.14], [-2.16, -0.12, 36.9], [-3.32, 1.48, 35.67], [-2.57, -0.2, 32.72], [-0.72, 0.04, 31.5], [-1.92, 1.71, 30.35], [-7.93, -2.61, 43.48], [-6.06, -2.38, 42.33], [-7.24, -0.78, 41.06], [-6.54, -2.41, 38.14], [-8.21, 2.61, 36.9], [-5.85, -0.58, 35.67], [-5.12, -2.2, 32.71], [-6.78, 2.79, 31.47], [-4.34, -0.35, 30.31], [-8.44, 0.81, 43.48], [-6.57, 1.04, 42.33], [-7.74, 2.64, 41.06], [-7.04, 1.01, 38.14], [-5.18, 1.24, 36.9], [-6.35, 2.85, 35.67], [-5.66, 1.2, 32.7], [-3.75, 1.43, 31.56], [-4.91, 2.92, 30.2], [-10.46, -4.67, 43.48], [-12.12, 0.35, 42.33], [-9.76, -2.83, 41.06], [-12.6, 0.33, 38.14], [-10.74, 0.56, 36.9], [-8.37, -2.63, 35.67], [-11.19, 0.52, 32.71], [-9.31, 0.74, 31.57], [-6.9, -2.42, 30.26], [-10.96, -1.24, 43.48], [-9.09, -1.01, 42.33], [-10.26, 0.59, 41.06], [-9.57, -1.04, 38.14], [-7.71, -0.81, 36.9], [-8.88, 0.79, 35.67], [-8.14, -0.86, 32.72], [-6.27, -0.62, 31.48], [-7.55, 0.98, 30.26], [-2.88, 1.49, 43.48], [-11.62, -3.07, 42.33], [-12.79, -1.46, 41.06], [-1.49, 1.7, 38.14], [-10.23, -2.86, 36.9], [-11.4, -1.26, 35.67], [-10.66, -2.93, 32.71], [-8.78, -2.67, 31.49], [-9.94, -1.11, 30.31]], "relaxed_positions_A": [[-7.04, 3.11, 6.92], [-5.57, 0.53, 7.51], [-4.69, 2.87, 7.95], [-3.51, -0.05, 8.99], [-7.03, 2.15, 9.23], [-4.7, 4.22, 10.07], [-4.66, 1.66, 10.42], [-3.5, -1.17, 11.34], [-7.04, 1.07, 11.68], [-4.7, 3.03, 12.57], [-4.72, 0.5, 12.87], [-7.07, 2.46, 13.79], [-2.33, -0.09, 14.12], [-4.68, 1.87, 15.04], [-4.7, -0.67, 15.34], [-7.06, 1.3, 16.26], [-5.9, 3.55, 16.56], [-4.72, 0.72, 17.48], [-4.69, -1.83, 17.81], [-7.04, 0.13, 18.73], [-5.88, 2.39, 19.03], [-4.7, -0.44, 19.96], [-8.25, 1.81, 20.25], [-2.37, -1.02, 21.18], [-5.87, 1.22, 21.5], [-4.69, -1.61, 22.43], [-8.24, 0.65, 22.72], [-5.89, 2.62, 23.62], [-5.9, 0.08, 23.94], [-8.3, 2.04, 24.86], [-3.51, -0.54, 25.22], [-5.92, 1.55, 26.0], [-4.67, 3.69, 26.29], [-8.27, 0.89, 27.38], [-3.72, -1.63, 27.76], [-5.77, 0.71, 28.27], [-2.33, 3.11, 6.92], [-0.86, 0.53, 7.51], [-10.58, -1.92, 7.95], [-12.93, -0.05, 8.99], [-2.32, 2.15, 9.23], [-10.59, -0.57, 10.07], [-10.55, -3.13, 10.42], [-12.92, -1.17, 11.34], [-2.33, 1.07, 11.68], [-10.59, -1.76, 12.57], [-10.61, -4.29, 12.87], [-2.36, 2.46, 13.79], [-11.75, -0.09, 14.12], [-10.57, -2.92, 15.04], [-3.52, 4.13, 15.34], [-2.35, 1.3, 16.26], [-11.79, -1.24, 16.56], [-10.61, -4.07, 17.48], [-3.51, 2.96, 17.81], [-2.33, 0.13, 18.73], [-11.77, -2.4, 19.03], [-3.53, 4.35, 19.96], [-3.54, 1.81, 20.25], [-11.79, -1.02, 21.18], [-1.15, 1.22, 21.5], [-3.51, 3.18, 22.43], [-3.53, 0.65, 22.72], [-11.76, -2.17, 23.63], [-1.18, 0.09, 23.97], [-3.52, 2.0, 24.85], [-12.93, -0.56, 25.23], [-1.2, 1.59, 26.15], [-10.58, -1.02, 26.33], [-3.42, 0.84, 27.36], [-2.68, 3.2, 27.93], [-1.09, 0.26, 28.3], [-8.22, -1.68, 6.92], [-10.28, 0.53, 7.51], [-5.87, -1.92, 7.95], [-8.22, -0.05, 8.99], [-8.21, -2.64, 9.23], [-5.87, -0.57, 10.07], [-9.37, 1.66, 10.42], [-8.21, -1.17, 11.34], [-11.75, 1.07, 11.68], [-5.88, -1.76, 12.57], [-9.43, 0.5, 12.87], [-8.25, -2.33, 13.79], [-7.04, -0.09, 14.12], [-9.39, 1.87, 15.04], [-9.41, -0.67, 15.34], [-8.24, -3.5, 16.26], [-7.08, -1.24, 16.56], [-9.43, 0.72, 17.48], [-9.4, -1.83, 17.81], [-11.75, 0.13, 18.73], [-7.06, -2.4, 19.03], [-9.42, -0.44, 19.96], [-9.43, -2.98, 20.25], [-7.08, -1.02, 21.18], [-10.58, 1.22, 21.5], [-9.4, -1.61, 22.43], [-9.42, -4.14, 22.72], [-7.06, -2.16, 23.64], [-10.61, 0.09, 23.97], [-9.47, -2.76, 24.84], [-8.22, -0.54, 25.24], [-10.62, 1.6, 26.1], [-5.86, -1.01, 26.39], [-9.43, -3.87, 27.27], [-8.48, -1.56, 27.81], [-10.68, 0.45, 28.32], [-6.21, 2.79, 43.59], [-4.34, 3.02, 42.44], [-1.98, -0.17, 41.16], [-4.81, 2.99, 38.24], [-2.95, 3.22, 37.01], [-0.59, 0.03, 35.78], [-3.08, 3.27, 32.74], [-11.78, -1.31, 31.55], [-12.96, 0.29, 30.26], [-5.7, -0.63, 43.59], [-3.83, -0.4, 42.44], [-5.01, 1.2, 41.16], [-4.31, -0.43, 38.24], [-2.45, -0.2, 37.01], [-3.62, 1.4, 35.78], [-2.54, -0.19, 32.75], [-0.68, 0.04, 31.55], [-1.89, 1.7, 30.39], [-8.23, -2.69, 43.59], [-6.36, -2.46, 42.44], [-7.53, -0.85, 41.16], [-6.83, -2.48, 38.24], [-8.51, 2.54, 37.01], [-6.14, -0.65, 35.78], [-5.08, -2.21, 32.74], [-6.75, 2.81, 31.47], [-4.35, -0.34, 30.33], [-8.73, 0.73, 43.59], [-6.86, 0.96, 42.44], [-8.04, 2.57, 41.16], [-7.34, 0.94, 38.24], [-5.48, 1.17, 37.01], [-6.65, 2.77, 35.78], [-5.62, 1.2, 32.71], [-3.72, 1.42, 31.56], [-4.89, 2.95, 30.2], [-10.75, -4.74, 43.59], [-12.41, 0.28, 42.44], [-10.06, -2.91, 41.16], [-12.89, 0.25, 38.24], [-11.03, 0.48, 37.01], [-8.67, -2.7, 35.78], [-11.15, 0.52, 32.75], [-9.26, 0.75, 31.59], [-6.91, -2.43, 30.29], [-11.26, -1.32, 43.59], [-9.39, -1.09, 42.44], [-10.56, 0.51, 41.16], [-9.86, -1.11, 38.24], [-8.0, -0.88, 37.01], [-9.17, 0.72, 35.78], [-8.11, -0.86, 32.76], [-6.26, -0.65, 31.5], [-7.51, 0.97, 30.28], [-3.18, 1.42, 43.59], [-11.91, -3.14, 42.44], [-13.08, -1.54, 41.16], [-1.79, 1.62, 38.24], [-10.53, -2.94, 37.01], [-11.69, -1.33, 35.78], [-10.63, -2.93, 32.76], [-8.77, -2.68, 31.52], [-9.92, -1.1, 30.36]], "largest_force_eV_per_A": 0.059}, "notes_on_the_results": {"warnings": ["Alone, the slab of RuGa₂ has states deep in its gap, as a face that isn't fully reconstructed does. Its bare levels, the dipole and the work may therefore be far from a real surface's, and so may the line-up where the crystals hardly bond.", "The Fermi level has reached r²SCAN's own valence band, whose carriers hold it back, so the barriers are less sure. The edges are read just behind the relaxed atoms.", "A negative barrier's size isn't reliable, since the edges were corrected after the charge had settled, and the k-mesh misses the band's extremum. It means that there is little or no barrier, and that the other is about the gap.", "The joined cell has rearranged, moving an atom of Sc in Sc₂C by 1.8 Å, and another search could end elsewhere.", "Alone, the slab of Sc₂C has rearranged, moving an atom of Sc by 1.6 Å, much as in the joined cell. Its bare levels are that slab's, and the work is measured against it."]}, "run_times": ["structure search with the learned potential PET-MAD and D3 (171 atoms): 217 s on 16 vCPUs (AMD EPYC).", "r²SCAN+rVV10 potentials and edges of a bulk crystal in our DFT code (6 atoms): 5 s on 16 vCPUs (AMD EPYC).", "HSE06 band edges of a bulk crystal in our DFT code (6 atoms): 21 s on 16 vCPUs (AMD EPYC).", "r²SCAN+rVV10 relaxation of a slab in our DFT code, 2 runs (108 to 171 atoms): 414 to 1,467 s each on 16 vCPUs (AMD EPYC, Intel Xeon).", "r²SCAN+rVV10 single point of a slab in our DFT code (171 atoms): 506 s on 60 vCPUs (AMD EPYC).", "r²SCAN+rVV10 single point of a slab in our DFT code (108 atoms): 328 s on 16 vCPUs (Intel Xeon).", "r²SCAN+rVV10 relaxation of a slab in our DFT code (63 atoms): 358 s on 16 vCPUs (Intel Xeon).", "r²SCAN+rVV10 single point of a slab in our DFT code (63 atoms): 389 s on 16 vCPUs (Intel Xeon)."]}